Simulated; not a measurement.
{"material": "P2₁/m PbTi₃O₇(001) on I4₁/amd HfSiO₄(100)", "family": "junctions of semiconductors and insulators", "design": {"substrate": "HfSiO4", "film": "PbTi3O7", "fit": 1}, "method": "One abrupt interface between two stoichiometric slabs in vacuum, at 0 K, with the film strained to the substrate. Indices are on the axes of each space group's standard setting. Each crystal was relaxed beforehand in r²SCAN+rVV10 in VASP. The learned potential PET-MAD ranked its faces and endings, and with D3 chose the arrangement, and but for magnetic metals and some other magnets set the film's thinning and inner displacements and each slab's far face, which DFT holds as they are. r²SCAN+rVV10 in our DFT code (PAW, 480 eV, dipole correction) relaxed up to 6 Å on each side of the interface, and the same atoms of each slab alone, for up to three pairs of endings. The values are those of the pair with the highest work of separation less the cost of its two cuts, which is the potential's less what the bare slabs gain in DFT. Band edges are those of the unstrained bulk crystals in HSE06, plus any spin–orbit shift from r²SCAN in VASP, lined up by the atoms' potentials in each slab's middle, and followed to the interface along any field there.", "check_against_measurements": {"summary": "The valence offsets were compared with published measurements on 103 pairs, whatever face was measured, and the conduction offsets on 40, many of them derived from measured gaps. They were 0.91 and 0.93 eV off (root mean square). Half of the valence offsets were within 0.38 eV, but 19 missed by over 1 eV, and the worst by 3.9 eV. Sorted afterwards, those with a face that is said to be made neutral by a partly filled plane, or with a warning of a field, did no better than predicting no change, and those with a gap of over 6 eV were about 1.2 eV off. The work and the dipole are unchecked. About a fifth of the library was added after this comparison: most of its magnets, ordered alloys and semimetals, every crystal of over 24 atoms, and those with Pr, Nd or a noble gas.", "properties": {"valence offset": {"bar": "missed, with a mean error in a change of 0.92 eV, against a bar of 0.35 and 1.76 for predicting no change", "least_change_taken_as_resolved": "0.95 eV"}, "conduction offset": {"bar": "missed, with a mean error in a change of 0.70 eV, against a bar of 0.35 and 1.42 for predicting no change", "least_change_taken_as_resolved": "0.95 eV"}}}, "warnings": ["Nothing tests how far the two crystals would react in time, or whether this interface could be grown. Other faces, endings or oxygen contents can give very different values."], "caution": "Some of these results are doubtful; see the notes after them.", "substrate": {"formula": "HfSiO4", "space_group": "I4_1/amd", "lattice_lengths_A": [6.557, 6.557, 5.963], "face": "(100)", "cells_in_the_ending": 1, "outer_planes_before_relaxing": "O₂, Hf₂Si₂O₄ at 1.2 Å, O₂ at 2.4 Å", "on_the_relaxed_bare_face": "each element's outermost atom lies at a depth of 0.0 Å for O, 1.1 Å for Si and 1.2 Å for Hf", "hse06_gap_eV": 7.29, "r2scan_rvv10_gap_without_spin_orbit_coupling_eV": 6.06, "spin_orbit_coupling_included": true, "bare_ionisation_energy_eV": 9.15, "bare_electron_affinity_eV": 1.86}, "film": {"formula": "PbTi3O7", "space_group": "P2_1/m", "lattice_lengths_A": [6.585, 3.808, 10.722], "face": "(001)", "cells_in_the_ending": 1, "outer_planes_before_relaxing": "PbO, TiO at 0.9 Å, O at 1.3 Å, O₂ at 2.5 Å", "on_the_relaxed_bare_face": "each element's outermost atom lies at a depth of 0.0 Å for O, 0.3 Å for Pb and 1.2 Å for Ti", "note": "The lattice lengths are the unstrained crystal's, and the bare levels the strained film's.", "hse06_gap_eV": 3.29, "r2scan_rvv10_gap_without_spin_orbit_coupling_eV": 2.32, "spin_orbit_coupling_included": true, "bare_ionisation_energy_eV": 6.12, "bare_electron_affinity_eV": 2.83}, "fit": "3 cells of PbTi₃O₇(001) on 2 of HfSiO₄(100), with [100] along [010], in 78.2 Å² and 276 atoms; the film is strained by +4.4% and −0.4% in the plane and −1.7% along its normal", "values": {"valence_offset_eV": 1.39, "conduction_offset_eV": -2.61, "work_of_separation_J_per_m2": 0.74, "shortest_distance_across_A": 2.03, "interface_dipole_eV": -1.65, "alignment": "straddling (type I), with the lower conduction edge in PbTi₃O₇ and the higher valence edge in PbTi₃O₇"}, "standard_errors": {}, "definitions": {"valence_offset_eV": "The film's valence edge less the substrate's.", "conduction_offset_eV": "The film's conduction edge less the substrate's.", "work_of_separation_J_per_m2": "The energy to part the interface into two relaxed slabs, with the film still strained.", "shortest_distance_across_A": "The shortest distance between an atom of the substrate and one of the film.", "interface_dipole_eV": "How far joining raises the film's levels against the substrate's, from where a common vacuum level puts them."}, "search": ["the learned potential PET-MAD, with D3's dispersion, relaxed 32 placings of 2 pairs of endings, and has a work of separation of 0.77 J/m² for this one", "HfSiO₄ ends, before relaxing and in one cell of its face, in O₂, Hf₂Si₂O₄ at 1.2 Å, O₂ at 2.4 Å", "PbTi₃O₇ ends, before relaxing and in one cell of its face, in PbO, TiO at 0.9 Å, O at 1.3 Å, O₂ at 2.5 Å"], "other_endings": ["in the same DFT with PbTi₃O₇ ending in O, TiO at 0.8 Å, O at 1.0 Å, Ti at 1.6 Å, which ranks 0.27 J/m² behind: valence offset +2.74 eV, conduction offset −1.26 eV, dipole +0.78 eV and work of separation 0.47 J/m², with a bare ionisation energy of 7.20 eV for PbTi₃O₇ and Ti–O nearest across (its joined cell's furthest atom, of Ti, moved 0.37 Å)"], "bonding": "shortest distance across 2.03 Å (O–Hf, the film's atom first); contacts within 1.17 times their covalent radii and 0.7 Å of both atoms' shortest: O–Hf 2.6 per nm² at 2.03–2.11 Å, Ti–O 1.3 per nm² at 2.10 Å, Pb–O 1.3 per nm² at 2.41 Å", "structure": {"cell_A": [[0.0, 6.557, 0.0], [-11.925, 0.0, 0.0], [0.0, 0.0, 53.76]], "symbols": "O O Hf Hf Si Si O O O O O O O O Hf Hf Si Si O O O O O O O O Hf Hf Si Si O O O O O O O O Hf Hf Si Si O O O O O O O O Hf Hf Si Si O O O O O O O O Hf Hf Si Si O O O O O O O O Hf Hf Si Si O O O O O O O O Hf Hf Si Si O O O O O O O O Hf Hf Si Si O O O O O O O O Hf Hf Si Si O O O O O O O O Hf Hf Si Si O O O O O O O O Hf Hf Si Si O O O O O O O Ti O O Ti O O Ti O O Ti O O Pb Ti O O O O Ti Pb O O Ti O O Ti O O Ti O O Ti O O Pb Ti O O O O Ti Pb O O Ti O O Ti O O Ti O O Ti O O Pb Ti O O O O Ti Pb O O Ti O O Ti O O Ti O O Ti O O Pb Ti O O O O Ti Pb O O Ti O O Ti O O Ti O O Ti O O Pb Ti O O O O Ti Pb O O Ti O O Ti O O Ti O O Ti O O Pb Ti O O O O Ti Pb O", "substrate_atoms": 144, "positions_from_the_learned_potential_A": [[-1.24, 3.28, 6.83], [-0.25, 0.0, 6.83], [-4.54, 6.56, 8.06], [-2.91, 3.28, 8.07], [-6.0, 3.28, 7.89], [-1.46, 6.55, 7.89], [-4.85, 2.09, 7.88], [-2.6, 1.18, 7.88], [-4.85, 4.46, 7.88], [-2.6, 5.37, 7.88], [-0.48, 6.56, 9.24], [-1.02, 3.28, 9.24], [-4.08, 6.56, 10.09], [-3.38, 3.28, 10.08], [-1.47, 3.28, 11.29], [-5.98, 6.56, 11.29], [-2.99, 6.56, 11.3], [-4.46, 3.28, 11.3], [-1.92, 5.34, 11.3], [-5.53, 4.49, 11.3], [-1.92, 1.21, 11.3], [-5.54, 2.06, 11.3], [-3.4, 3.28, 12.51], [-4.06, 6.56, 12.51], [-1.08, 3.28, 13.36], [-0.41, 6.56, 13.36], [-4.47, 6.56, 14.58], [-2.98, 3.28, 14.58], [-5.96, 3.28, 14.58], [-1.49, 6.56, 14.58], [-4.89, 2.07, 14.58], [-2.57, 1.21, 14.58], [-4.89, 4.49, 14.58], [-2.57, 5.34, 14.58], [-0.41, 0.0, 15.79], [-1.08, 3.28, 15.79], [-4.06, 6.56, 16.64], [-3.4, 3.28, 16.64], [-1.49, 3.28, 17.86], [-5.96, 6.56, 17.86], [-2.98, 6.56, 17.86], [-4.47, 3.28, 17.86], [-1.9, 5.34, 17.86], [-5.55, 4.49, 17.86], [-1.9, 1.21, 17.86], [-5.55, 2.07, 17.86], [-3.4, 3.28, 19.07], [-4.06, 6.56, 19.07], [-1.08, 3.28, 19.92], [-0.41, 6.56, 19.92], [-4.48, 0.0, 21.1], [-2.99, 3.28, 21.15], [-6.0, 3.28, 21.17], [-1.51, 6.55, 21.1], [-4.92, 2.06, 21.15], [-2.57, 1.21, 21.09], [-4.93, 4.5, 21.16], [-2.57, 5.34, 21.11], [-0.43, 0.0, 22.33], [-1.1, 3.26, 22.39], [-4.03, 0.01, 23.12], [-3.42, 3.26, 23.16], [-1.62, 3.27, 24.59], [-5.98, 0.01, 24.25], [-3.05, 6.54, 24.42], [-4.52, 3.29, 24.36], [-1.93, 5.37, 24.51], [-5.6, 4.5, 24.21], [-1.94, 1.17, 24.51], [-5.59, 2.06, 24.28], [-3.51, 3.33, 25.57], [-4.28, 6.5, 25.5], [-7.2, 3.28, 6.83], [-6.21, 0.0, 6.83], [-10.51, 6.56, 8.06], [-8.87, 3.28, 8.07], [-0.04, 3.28, 7.89], [-7.42, 6.55, 7.89], [-10.82, 2.09, 7.88], [-8.56, 1.18, 7.88], [-10.82, 4.46, 7.88], [-8.56, 5.37, 7.88], [-6.44, 6.56, 9.24], [-6.98, 3.28, 9.24], [-10.04, 6.56, 10.09], [-9.34, 3.28, 10.08], [-7.43, 3.28, 11.29], [-0.02, 6.56, 11.29], [-8.95, 6.56, 11.3], [-10.43, 3.28, 11.3], [-7.88, 5.34, 11.3], [-11.5, 4.49, 11.3], [-7.88, 1.21, 11.3], [-11.5, 2.06, 11.3], [-9.36, 3.28, 12.51], [-10.02, 6.56, 12.51], [-7.04, 3.28, 13.36], [-6.38, 6.56, 13.36], [-10.43, 6.56, 14.58], [-8.94, 3.28, 14.58], [-11.92, 3.28, 14.58], [-7.45, 6.56, 14.58], [-10.85, 2.07, 14.58], [-8.53, 1.21, 14.58], [-10.85, 4.49, 14.58], [-8.53, 5.34, 14.58], [-6.38, 0.0, 15.79], [-7.04, 3.28, 15.79], [-10.02, 6.56, 16.64], [-9.36, 3.28, 16.64], [-7.45, 3.28, 17.86], [-11.92, 6.56, 17.86], [-8.94, 6.56, 17.86], [-10.43, 3.28, 17.86], [-7.87, 5.34, 17.86], [-11.51, 4.49, 17.86], [-7.87, 1.21, 17.86], [-11.51, 2.07, 17.86], [-9.36, 3.28, 19.07], [-10.02, 6.56, 19.07], [-7.04, 3.28, 19.92], [-6.38, 6.56, 19.92], [-10.44, 0.0, 21.11], [-8.98, 3.28, 21.2], [-0.04, 3.28, 21.18], [-7.49, 0.0, 21.08], [-10.86, 2.07, 21.18], [-8.55, 1.22, 21.1], [-10.87, 4.49, 21.19], [-8.55, 5.34, 21.11], [-6.43, 0.02, 22.31], [-7.12, 3.27, 22.37], [-9.99, 0.01, 23.18], [-9.38, 3.3, 23.41], [-7.42, 3.3, 24.57], [-0.0, 0.0, 24.3], [-9.0, 0.01, 24.48], [-10.46, 3.31, 24.65], [-7.84, 5.4, 24.55], [-11.59, 4.49, 24.55], [-7.89, 1.22, 24.62], [-11.51, 2.04, 24.6], [-9.45, 3.46, 25.94], [-10.15, 6.48, 25.59], [-5.75, 0.83, 46.93], [-5.73, 5.73, 46.22], [-5.75, 3.79, 46.44], [-7.74, 5.71, 45.99], [-5.76, 2.22, 45.64], [-7.73, 1.91, 45.12], [-5.74, 6.38, 44.47], [-7.72, 6.27, 44.14], [-5.73, 2.73, 43.68], [-7.72, 4.67, 43.43], [-7.85, 2.76, 43.27], [-7.75, 0.82, 42.62], [-7.78, 3.01, 41.45], [-5.79, 4.73, 41.23], [-7.78, 1.15, 40.66], [-5.79, 1.32, 40.42], [-7.78, 5.9, 40.23], [-5.79, 3.9, 39.05], [-7.78, 1.92, 38.86], [-5.79, 2.1, 38.62], [-7.78, 5.07, 38.06], [-5.79, 0.23, 37.84], [-5.79, 2.48, 36.65], [-5.79, 0.53, 36.04], [-5.79, 5.17, 35.76], [-7.78, 0.61, 35.69], [-5.79, 3.54, 35.06], [-7.78, 3.3, 34.66], [-5.79, 1.46, 34.2], [-7.78, 1.22, 33.8], [-5.79, 4.15, 33.17], [-7.78, 6.15, 33.1], [-7.78, 4.24, 32.82], [-7.76, 2.27, 32.22], [-7.74, 4.48, 31.03], [-5.78, 6.16, 30.8], [-7.78, 2.61, 30.25], [-5.82, 2.77, 29.86], [-7.8, 0.8, 29.81], [-5.6, 5.43, 28.42], [-7.85, 3.44, 28.5], [-5.82, 3.67, 28.09], [-8.06, 0.08, 27.65], [-6.44, 3.33, 26.43], [-9.72, 0.83, 46.93], [-9.7, 5.73, 46.22], [-9.73, 3.79, 46.44], [-11.71, 5.71, 45.99], [-9.73, 2.22, 45.64], [-11.71, 1.91, 45.12], [-9.72, 6.38, 44.47], [-11.7, 6.27, 44.14], [-9.71, 2.73, 43.68], [-11.7, 4.67, 43.43], [-11.82, 2.76, 43.27], [-11.73, 0.82, 42.62], [-11.75, 3.01, 41.45], [-9.76, 4.73, 41.23], [-11.75, 1.15, 40.66], [-9.77, 1.32, 40.42], [-11.75, 5.9, 40.23], [-9.77, 3.9, 39.05], [-11.75, 1.92, 38.86], [-9.76, 2.1, 38.62], [-11.75, 5.07, 38.06], [-9.77, 0.23, 37.84], [-9.77, 2.48, 36.65], [-9.76, 0.53, 36.04], [-9.77, 5.17, 35.76], [-11.75, 0.61, 35.69], [-9.76, 3.54, 35.06], [-11.75, 3.3, 34.66], [-9.77, 1.46, 34.2], [-11.75, 1.22, 33.8], [-9.77, 4.15, 33.17], [-11.75, 6.15, 33.1], [-11.75, 4.24, 32.82], [-11.75, 2.28, 32.23], [-11.84, 4.49, 31.03], [-9.76, 6.07, 30.73], [-11.63, 2.63, 30.25], [-9.75, 2.84, 30.1], [-11.71, 0.8, 29.87], [-9.8, 5.38, 28.44], [-11.66, 3.41, 28.53], [-9.73, 3.31, 28.03], [-11.55, 0.1, 27.67], [-9.8, 1.55, 27.78], [-1.78, 0.83, 46.93], [-1.75, 5.73, 46.22], [-1.78, 3.79, 46.44], [-3.76, 5.71, 45.99], [-1.78, 2.22, 45.64], [-3.76, 1.91, 45.12], [-1.77, 6.38, 44.47], [-3.75, 6.27, 44.14], [-1.76, 2.73, 43.68], [-3.75, 4.67, 43.43], [-3.87, 2.76, 43.27], [-3.78, 0.82, 42.62], [-3.8, 3.01, 41.45], [-1.81, 4.73, 41.23], [-3.8, 1.15, 40.66], [-1.82, 1.32, 40.42], [-3.8, 5.9, 40.23], [-1.82, 3.9, 39.05], [-3.8, 1.92, 38.86], [-1.81, 2.1, 38.62], [-3.8, 5.07, 38.06], [-1.82, 0.23, 37.84], [-1.82, 2.48, 36.65], [-1.81, 0.53, 36.04], [-1.82, 5.17, 35.76], [-3.8, 0.61, 35.69], [-1.82, 3.54, 35.06], [-3.8, 3.3, 34.66], [-1.82, 1.46, 34.2], [-3.8, 1.22, 33.8], [-1.82, 4.15, 33.17], [-3.8, 6.15, 33.1], [-3.8, 4.24, 32.82], [-3.81, 2.3, 32.25], [-3.82, 4.47, 31.01], [-1.75, 6.25, 30.84], [-3.82, 2.63, 30.22], [-1.83, 2.65, 29.89], [-3.88, 0.81, 30.05], [-1.92, 5.38, 28.55], [-3.83, 3.19, 28.35], [-1.8, 3.6, 28.21], [-3.68, 0.22, 27.8], [-1.29, 3.11, 26.59]], "relaxed_positions_A": [[-1.24, 3.28, 6.83], [-0.25, 0.0, 6.83], [-4.54, 6.56, 8.06], [-2.91, 3.28, 8.07], [-6.0, 3.28, 7.89], [-1.46, 6.55, 7.89], [-4.85, 2.09, 7.88], [-2.6, 1.18, 7.88], [-4.85, 4.46, 7.88], [-2.6, 5.37, 7.88], [-0.48, 6.56, 9.24], [-1.02, 3.28, 9.24], [-4.08, 6.56, 10.09], [-3.38, 3.28, 10.08], [-1.47, 3.28, 11.29], [-5.98, 6.56, 11.29], [-2.99, 6.56, 11.3], [-4.46, 3.28, 11.3], [-1.92, 5.34, 11.3], [-5.53, 4.49, 11.3], [-1.92, 1.21, 11.3], [-5.54, 2.06, 11.3], [-3.4, 3.28, 12.51], [-4.06, 6.56, 12.51], [-1.08, 3.28, 13.36], [-0.41, 6.56, 13.36], [-4.47, 6.56, 14.58], [-2.98, 3.28, 14.58], [-5.96, 3.28, 14.58], [-1.49, 6.56, 14.58], [-4.89, 2.07, 14.58], [-2.57, 1.21, 14.58], [-4.89, 4.49, 14.58], [-2.57, 5.34, 14.58], [-0.41, 0.0, 15.79], [-1.08, 3.28, 15.79], [-4.06, 6.56, 16.64], [-3.4, 3.28, 16.64], [-1.49, 3.28, 17.86], [-5.96, 6.56, 17.86], [-2.98, 6.56, 17.86], [-4.47, 3.28, 17.86], [-1.9, 5.34, 17.86], [-5.55, 4.49, 17.86], [-1.9, 1.21, 17.86], [-5.55, 2.07, 17.86], [-3.4, 3.28, 19.07], [-4.06, 6.56, 19.07], [-1.08, 3.28, 19.92], [-0.41, 6.56, 19.92], [-4.48, 0.0, 21.1], [-2.99, 3.28, 21.15], [-6.0, 3.28, 21.17], [-1.51, 6.56, 21.11], [-4.92, 2.06, 21.14], [-2.57, 1.21, 21.1], [-4.92, 4.5, 21.15], [-2.57, 5.34, 21.11], [-0.43, 0.0, 22.33], [-1.1, 3.26, 22.39], [-4.03, 0.01, 23.12], [-3.43, 3.26, 23.15], [-1.63, 3.27, 24.58], [-5.99, 0.01, 24.26], [-3.06, 6.55, 24.43], [-4.52, 3.29, 24.36], [-1.93, 5.38, 24.52], [-5.6, 4.51, 24.2], [-1.94, 1.17, 24.51], [-5.6, 2.06, 24.27], [-3.51, 3.34, 25.57], [-4.29, 6.51, 25.5], [-7.2, 3.28, 6.83], [-6.21, 0.0, 6.83], [-10.51, 6.56, 8.06], [-8.87, 3.28, 8.07], [-0.04, 3.28, 7.89], [-7.42, 6.55, 7.89], [-10.82, 2.09, 7.88], [-8.56, 1.18, 7.88], [-10.82, 4.46, 7.88], [-8.56, 5.37, 7.88], [-6.44, 6.56, 9.24], [-6.98, 3.28, 9.24], [-10.04, 6.56, 10.09], [-9.34, 3.28, 10.08], [-7.43, 3.28, 11.29], [-0.02, 6.56, 11.29], [-8.95, 6.56, 11.3], [-10.43, 3.28, 11.3], [-7.88, 5.34, 11.3], [-11.5, 4.49, 11.3], [-7.88, 1.21, 11.3], [-11.5, 2.06, 11.3], [-9.36, 3.28, 12.51], [-10.02, 6.56, 12.51], [-7.04, 3.28, 13.36], [-6.38, 6.56, 13.36], [-10.43, 6.56, 14.58], [-8.94, 3.28, 14.58], [-11.92, 3.28, 14.58], [-7.45, 6.56, 14.58], [-10.85, 2.07, 14.58], [-8.53, 1.21, 14.58], [-10.85, 4.49, 14.58], [-8.53, 5.34, 14.58], [-6.38, 0.0, 15.79], [-7.04, 3.28, 15.79], [-10.02, 6.56, 16.64], [-9.36, 3.28, 16.64], [-7.45, 3.28, 17.86], [-11.92, 6.56, 17.86], [-8.94, 6.56, 17.86], [-10.43, 3.28, 17.86], [-7.87, 5.34, 17.86], [-11.51, 4.49, 17.86], [-7.87, 1.21, 17.86], [-11.51, 2.07, 17.86], [-9.36, 3.28, 19.07], [-10.02, 6.56, 19.07], [-7.04, 3.28, 19.92], [-6.38, 6.56, 19.92], [-10.44, 0.0, 21.11], [-8.98, 3.28, 21.2], [-0.04, 3.28, 21.18], [-7.48, 0.0, 21.09], [-10.86, 2.07, 21.18], [-8.55, 1.22, 21.11], [-10.87, 4.49, 21.19], [-8.55, 5.34, 21.12], [-6.42, 0.02, 22.31], [-7.12, 3.27, 22.36], [-9.99, 0.02, 23.17], [-9.38, 3.3, 23.41], [-7.42, 3.3, 24.55], [-0.01, 0.0, 24.31], [-9.0, 0.01, 24.47], [-10.47, 3.31, 24.65], [-7.85, 5.39, 24.54], [-11.6, 4.5, 24.54], [-7.9, 1.22, 24.61], [-11.51, 2.05, 24.59], [-9.47, 3.47, 25.94], [-10.15, 6.48, 25.59], [-5.76, 0.82, 46.94], [-5.73, 5.72, 46.23], [-5.76, 3.78, 46.45], [-7.75, 5.7, 46.0], [-5.77, 2.21, 45.65], [-7.74, 1.9, 45.12], [-5.75, 6.37, 44.48], [-7.73, 6.26, 44.14], [-5.74, 2.72, 43.69], [-7.73, 4.66, 43.44], [-7.86, 2.74, 43.28], [-7.76, 0.81, 42.63], [-7.79, 3.0, 41.46], [-5.8, 4.72, 41.23], [-7.79, 1.14, 40.67], [-5.8, 1.31, 40.43], [-7.79, 5.89, 40.24], [-5.8, 3.89, 39.06], [-7.79, 1.91, 38.87], [-5.8, 2.09, 38.63], [-7.79, 5.06, 38.07], [-5.8, 0.22, 37.84], [-5.8, 2.47, 36.66], [-5.8, 0.51, 36.05], [-5.8, 5.16, 35.76], [-7.79, 0.6, 35.7], [-5.8, 3.53, 35.07], [-7.79, 3.29, 34.67], [-5.8, 1.45, 34.2], [-7.79, 1.21, 33.81], [-5.8, 4.14, 33.18], [-7.79, 6.14, 33.11], [-7.79, 4.23, 32.83], [-7.76, 2.27, 32.22], [-7.74, 4.48, 31.03], [-5.78, 6.16, 30.81], [-7.75, 2.61, 30.26], [-5.83, 2.76, 29.86], [-7.81, 0.8, 29.81], [-5.6, 5.42, 28.42], [-7.86, 3.43, 28.51], [-5.82, 3.66, 28.08], [-8.07, 0.07, 27.64], [-6.45, 3.34, 26.42], [-9.73, 0.82, 46.94], [-9.71, 5.72, 46.23], [-9.74, 3.78, 46.45], [-11.72, 5.7, 46.0], [-9.74, 2.21, 45.65], [-11.72, 1.9, 45.12], [-9.73, 6.37, 44.48], [-11.71, 6.26, 44.14], [-9.72, 2.72, 43.69], [-11.71, 4.66, 43.44], [-11.83, 2.74, 43.28], [-11.74, 0.81, 42.63], [-11.76, 3.0, 41.46], [-9.77, 4.72, 41.23], [-11.76, 1.14, 40.67], [-9.77, 1.31, 40.43], [-11.76, 5.89, 40.24], [-9.78, 3.89, 39.06], [-11.76, 1.91, 38.87], [-9.77, 2.09, 38.63], [-11.76, 5.06, 38.07], [-9.77, 0.22, 37.84], [-9.78, 2.47, 36.66], [-9.77, 0.51, 36.05], [-9.78, 5.16, 35.76], [-11.76, 0.6, 35.7], [-9.77, 3.53, 35.07], [-11.76, 3.29, 34.67], [-9.77, 1.45, 34.2], [-11.76, 1.21, 33.81], [-9.78, 4.14, 33.18], [-11.76, 6.14, 33.11], [-11.76, 4.23, 32.83], [-11.75, 2.28, 32.24], [-11.85, 4.49, 31.03], [-9.75, 6.08, 30.73], [-11.59, 2.64, 30.26], [-9.74, 2.84, 30.11], [-11.71, 0.79, 29.87], [-9.81, 5.38, 28.43], [-11.65, 3.4, 28.53], [-9.72, 3.32, 28.02], [-11.55, 0.12, 27.67], [-9.79, 1.55, 27.77], [-1.78, 0.82, 46.94], [-1.76, 5.72, 46.23], [-1.79, 3.78, 46.45], [-3.77, 5.7, 46.0], [-1.79, 2.21, 45.65], [-3.77, 1.9, 45.12], [-1.78, 6.37, 44.48], [-3.76, 6.26, 44.14], [-1.77, 2.72, 43.69], [-3.76, 4.66, 43.44], [-3.88, 2.74, 43.28], [-3.79, 0.81, 42.63], [-3.81, 3.0, 41.46], [-1.82, 4.72, 41.23], [-3.81, 1.14, 40.67], [-1.82, 1.31, 40.43], [-3.81, 5.89, 40.24], [-1.82, 3.89, 39.06], [-3.81, 1.91, 38.87], [-1.82, 2.09, 38.63], [-3.81, 5.06, 38.07], [-1.82, 0.22, 37.84], [-1.83, 2.47, 36.66], [-1.82, 0.51, 36.05], [-1.83, 5.16, 35.76], [-3.81, 0.6, 35.7], [-1.82, 3.53, 35.07], [-3.81, 3.29, 34.67], [-1.82, 1.45, 34.2], [-3.81, 1.21, 33.81], [-1.83, 4.14, 33.18], [-3.81, 6.14, 33.11], [-3.81, 4.23, 32.83], [-3.81, 2.29, 32.25], [-3.83, 4.47, 31.01], [-1.74, 6.25, 30.86], [-3.79, 2.63, 30.23], [-1.85, 2.64, 29.89], [-3.88, 0.8, 30.05], [-1.92, 5.36, 28.57], [-3.83, 3.18, 28.35], [-1.8, 3.59, 28.21], [-3.67, 0.2, 27.82], [-1.28, 3.12, 26.58]], "largest_force_eV_per_A": 0.072}, "notes_on_the_results": {"warnings": ["The joined cell has rearranged, moving an atom of O in PbTi₃O₇ by 2.0 Å, and another search could end elsewhere."]}, "run_times": ["structure search with the learned potential PET-MAD and D3 (276 atoms): 818 s on 16 vCPUs (Intel Xeon).", "r²SCAN+rVV10 potentials and edges of a bulk crystal in our DFT code, 2 runs (12 to 22 atoms): 7 to 18 s each on 16 vCPUs (AMD EPYC).", "HSE06 band edges of a bulk crystal in our DFT code (12 atoms): 29 s on 16 vCPUs (Intel Xeon).", "HSE06 band edges of a bulk crystal in our DFT code (22 atoms): 10 s on 60 vCPUs (AMD EPYC).", "r²SCAN+rVV10 relaxation of a slab in our DFT code, 5 runs (132 to 276 atoms): 163 to 2,222 s each on 16 vCPUs (AMD EPYC, Intel Xeon).", "r²SCAN+rVV10 single point of a slab in our DFT code, 5 runs (132 to 276 atoms): 123 to 552 s each on 16 vCPUs (Intel Xeon)."]}